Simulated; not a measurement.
{"property": "ideal shear strength", "host": "Ni2Al3", "host_structure": "D5₁₃", "load": "shear on (1 0 -1 1) along [-1 2 -1 0]", "series": ["Ideal strengths of D5₁₃ Ni2Al3", "The ideal strength of D5₁₃ crystals in shear on (1 0 -1 1) along [-1 2 -1 0]"], "definition": "The crystal's (1 0 -1 1) planes, whose normal is z, are sheared evenly towards [-1 2 -1 0], which is x, with its atoms and the other five stresses relaxed. The ideal strength is the first peak of the true stress against the engineering strain, along a path that keeps the cell's periodicity and the symmetry that the load leaves. It is an upper bound for a crystal with no defects, and real ones usually fail far below it.", "method": "r²SCAN, PBEsol and RPBE each relaxed the crystal and followed its own path, in VASP 6.6.1 (a patched build), in a cell of 5 atoms with 1,152 k-points and Methfessel–Paxton smearing of 0.2 eV. All values are from plane waves to 600 eV and the PAW datasets Ni_sv_GW and Al. Stresses were corrected for the basis's Pulay stress. An optimiser of ours relaxed whatever the load's symmetry leaves free, until what was left should change the stress by about 1% or 0.02 GPa, though a point, even the peak, can be some 6% high where the crystal is about to give way. The highest point was then nudged, within that symmetry, and relaxed again more tightly. A fall of under 2% or 0.12 GPa isn't counted as a peak. The peak is the highest calculated point, so its strain can be off by half a step, and its stress can be about 2% low. The runs had no spin, and at the highest stress a start from parallel moments found no lower state. r²SCAN's path was tested near its highest stress, and further back if it was unstable there. The test took the phonons by finite displacements (Phonopy), at the 4 wavevectors of a supercell of 20 atoms with 160 k-points, and long waves in every direction from the elastic constants under that stress. It misses instabilities at other wavevectors, and any that has healed by that strain. Wavevectors are in the conventional cell's reciprocal vectors. There is no spin–orbit coupling, zero-point motion or temperature.", "known_errors": "On the cases calculated so far, the main method missed its check against published measurements, most of them taken from abstracts or at second hand: a crystal's lowest limit in shear differed from the stress at an indenter's first pop-in by 38% (1.9 GPa) at the median of 22 crystals, and was the higher in 12, and the order was right in 83% of the pairs whose measurements differ by over 30%. In a sample of cases, a finer k-mesh with less smearing moved most peaks by under 1%, but several metals' by up to 7%. Where a curve pauses, the mesh can also decide whether that pause counts as the first peak, and so change the value severalfold. Single points in a second code, our DFT code, on the same structures gave most peak stresses within 2%, and all over 1 GPa within 6%. A metal's first slope is less certain than its peak. ", "peak_stress_GPa": {"r2SCAN": 17.8, "PBEsol": 15.9, "RPBE": 14.2}, "agreement": "The methods span 3.6 GPa, or 23% of their mean size.", "strain_at_the_peak_percent": {"r2SCAN": 28.0, "PBEsol": 26.4, "RPBE": 26.2}, "how_the_path_ends": {"r2SCAN, PBEsol and RPBE": "The stress passes through a smooth peak."}, "earlier_instability": "In r²SCAN no tested phonon or long wave is clearly unstable at a strain of 24.5%, where the stress is 99% of its highest.", "peak_stress_over_modulus_under_this_load_r2SCAN": 0.184, "unstrained_crystal": {"space_group": "P-3m1 (164)", "conventional_cell_to_which_the_indices_refer": {"r2SCAN": {"a_ang": 4.002, "c_ang": 4.86, "gamma": 120.0}, "PBEsol": {"a_ang": 4.004, "c_ang": 4.864, "gamma": 120.0}, "RPBE": {"a_ang": 4.072, "c_ang": 4.942, "gamma": 120.0}}, "modulus_under_this_load_from_the_elastic_constants_r2SCAN_GPa": 96, "the_same_from_a_parabola_through_the_path's_first_three_points_r2SCAN_GPa": 97, "structure_r2SCAN": {"cell_ang": [[-2.001, -2.012, 2.822], [4.002, 0.0, 0.0], [0.0, 3.957, 2.822]], "atoms_ang": ["Ni 2.001 -0.092 1.353", "Ni 0.000 2.038 4.291", "Al 0.000 0.000 0.000", "Al 2.001 1.895 2.770", "Al 0.000 0.050 2.874"]}}, "path_r2SCAN": {"columns": ["strain_percent", "stress_GPa", "energy_meV_per_atom", "volume_change_percent", "strain_along_z_percent", "the_Ni–Al_bond_that_stretches_most_ang"], "rows": ["0.0 | 0.0 | 0.0 | 0.0 | 0.0 | 2.517", "1.4 | 1.35 | 0.8 | 0.0 | 0.0 | 2.532", "3.5 | 3.35 | 4.9 | 0.1 | 0.0 | 2.556", "7.0 | 6.57 | 19.6 | 0.2 | 0.1 | 2.6", "10.5 | 9.62 | 43.3 | 0.5 | 0.1 | 2.648", "14.0 | 12.3 | 75.3 | 0.9 | 0.2 | 2.703", "17.5 | 14.6 | 114.2 | 1.4 | 0.3 | 2.768", "21.0 | 16.5 | 158.7 | 2.0 | 0.6 | 2.845", "24.5 | 17.6 | 207.0 | 2.8 | 1.0 | 2.943", "28.0 | 17.8 | 256.3 | 3.9 | 1.8 | 3.079", "29.8 | 17.5 | 280.5 | 4.5 | 2.3 | 3.15", "31.5 | 16.3 | 303.3 | 5.3 | 3.2 | 3.264"]}, "tests_of_stability_r2SCAN": {"columns": ["strain_percent", "lowest_phonon", "stiffness_of_the_softest_long_wave_GPa"], "rows": ["24.5 | 1.89 THz at q = (0.5, 0, 0) | 5.4"]}, "path_PBEsol_strain_percent_and_stress_GPa": "0.0 0.0; 1.4 1.25; 3.5 3.11; 7.0 6.05; 10.5 8.81; 14.0 11.2; 17.5 13.2; 21.0 14.9; 24.5 15.7; 26.4 15.9; 28.0 15.8; 29.8 15.4; 31.5 14.6", "path_RPBE_strain_percent_and_stress_GPa": "0.0 0.0; 1.4 1.14; 3.5 2.81; 7.0 5.48; 10.5 7.97; 14.0 10.1; 17.5 12.0; 21.0 13.4; 24.5 14.2; 26.2 14.2; 28.0 14.2; 31.5 12.7", "at_the_highest_stress_r2SCAN": {"space_group": "P-1 (2)", "stresses_xx_yy_zz_yz_xz_xy_GPa_tension_positive": [0.03, 0.01, 0.0, 0.0, 17.8, 0.01], "bonds_in_the_cell_with_their_lengths_unstrained_and_here_ang": ["2 Ni–Al: 2.52 to 3.08", "2 Ni–Al: 2.42 to 2.72", "2 Al–Al: 2.87 to 3.13", "1 Ni–Ni: 2.71 to 2.91", "1 Al–Al: 2.72 to 2.83", "2 Al–Al: 2.87 to 2.94", "2 Ni–Al: 2.42 to 2.47", "7 more sets", "1 Ni–Ni: 2.71 to 2.55", "2 Ni–Al: 2.52 to 2.35", "2 Ni–Al: 2.42 to 2.25"], "structure": {"cell_ang": [[-1.301, -1.994, 2.873], [4.176, 0.0, 0.0], [0.796, 3.845, 2.873]], "atoms_ang": ["Ni 2.364 -0.128 1.335", "Ni 1.307 1.978 4.411", "Al 0.000 0.000 0.000", "Al 2.920 1.819 2.711", "Al 0.751 0.031 3.035"]}}, "run_times": ["r²SCAN relaxation of the crystal, in VASP (5 atoms): 418 s on 32 vCPUs (AMD EPYC).", "r²SCAN relaxations along the path, in VASP, 3 runs (5 atoms): 508 to 1,407 s each on 32 vCPUs (AMD EPYC, Intel Xeon).", "r²SCAN single point at the peak, and a trial of moments, in VASP (5 atoms): 440 s on 32 vCPUs (AMD EPYC).", "r²SCAN phonons and stiffness of the unstrained crystal, in VASP (30 atoms): 4,921 s on 32 vCPUs (AMD EPYC).", "r²SCAN phonons and stiffness of the strained crystal, in VASP (20 atoms): 8,024 s on 32 vCPUs (AMD EPYC).", "PBEsol relaxation of the crystal, in VASP (5 atoms): 74 s on 32 vCPUs (AMD EPYC).", "PBEsol relaxations along the path, in VASP, 2 runs (5 atoms): 290 to 1,271 s each on 32 vCPUs (AMD EPYC).", "RPBE relaxation of the crystal, in VASP (5 atoms): 88 s on 32 vCPUs (AMD EPYC).", "RPBE relaxations along the path, in VASP (5 atoms): 1,400 s on 32 vCPUs (Intel Xeon)."]}